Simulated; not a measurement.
{"material": "P6/mmm YSi₂(10-10) on I-4 ZnAl₂Se₄(001)", "family": "metals on semiconductors and insulators", "design": {"substrate": "ZnAl2Se4", "film": "YSi2 P6/mmm", "fit": 1}, "method": "One abrupt interface between two stoichiometric slabs in vacuum, at 0 K, with the film strained to the substrate. Indices are on the axes of each space group's standard setting. Each crystal was relaxed beforehand in r²SCAN+rVV10 in VASP. The learned potential PET-MAD ranked its faces and endings, and with D3 chose the arrangement, and but for magnetic metals and some other magnets set the film's thinning and inner displacements and each slab's far face, which DFT holds as they are. r²SCAN+rVV10 in our DFT code (PAW, 480 eV, dipole correction) relaxed up to 6 Å on each side of the interface, and the same atoms of each slab alone, for up to three pairs of endings. The values are those of the pair with the highest work of separation less the cost of its two cuts, which is the potential's less what the bare slabs gain in DFT. Band edges are those of the unstrained bulk crystals in HSE06, plus any spin–orbit shift from r²SCAN in VASP, lined up by the atoms' potentials in each slab's middle, and followed to the interface along any field there.", "check_against_measurements": {"summary": "The barriers were compared with published measurements on 249 pairs, whatever face was measured and with a pair's two barriers related by its measured gap, and were 0.45 eV off for electrons and 0.53 for holes (root mean square), with the largest misses on wide gaps. Their differences between two substrates under one metal beat predicting none, though for electrons only narrowly without the gaps of over 5 eV, but those between two metals on one substrate didn't: they were 0.44 eV off against 0.38, though 70% of those measured at 0.2 eV or more had the right sign. The works were compared with those of 62 pairs, mostly from liquid drops on ceramics or glass and then raised by 28% (the median by which the solid metals' calculated surface energies exceed their liquids' measured surface tensions), and were 0.76 J/m² too high on average, most of all on nitrides, SiC and diamond, and their differences were worse than predicting none (1.04 against 0.54 J/m²). The dipole is unchecked. Where two metals' barriers were calculated to differ by 0.65 eV or more, the measured difference was typically a third of that, so a ranking of metals is the calculation's, and may not hold in real contacts. The 25 electron barriers that were calculated at 0.6 eV or less, with 1.5 eV or more for holes, were 0.5 eV too low on average. About a fifth of the library was added after this comparison: most of its magnets, ordered alloys and semimetals, every crystal of over 24 atoms, and those with Pr, Nd or a noble gas. Eleven electron barriers with those metals, seven of them Cr's, were then 0.77 eV off, or 0.43 without Cr on BN, which was 2.2 eV too low. Three more were stopped unfinished.", "properties": {"electron barrier": {"bar": "missed, with an error in a change of substrate of 0.63 eV, against a bar of 0.40 and 1.31 for predicting no change", "least_change_taken_as_resolved": "0.65 eV"}, "hole barrier": {"bar": "missed, with an error in a change of substrate of 0.80 eV, against a bar of 0.40 and 1.71 for predicting no change", "least_change_taken_as_resolved": "0.8 eV"}}, "failed": {"a barrier's change between two metals on one substrate": "an error of 0.44 eV, against a bar of 0.40 and 0.38 for predicting no change", "work of separation": "an error in a change of 1.04 J/m², against a bar of 0.45 and 0.54 for predicting no change"}}, "known_limit": "Against measurements of liquid metals on crystals with a gap, this method's works of separation did worse than predicting no change. They are those of ideal, clean faces, and can be many times the measured ones, above all on diamond, SiC and nitrides. Our DFT code often warns that a k-mesh, which is shifted off Γ, lacks the crystal's symmetry. For 107 bulk crystals with that warning, the HSE06 gaps were within 0.1 eV of VASP's. Its effect on the slabs is untested.", "warnings": ["Nothing tests how far the two crystals would react in time, or whether this interface could be grown. Other faces, endings or oxygen contents can give very different values."], "caution": "Some of these results are doubtful; see the notes after them.", "substrate": {"formula": "ZnAl2Se4", "space_group": "I-4", "lattice_lengths_A": [5.543, 5.543, 10.852], "face": "(001)", "cells_in_the_ending": 2, "outer_planes_before_relaxing": "Al, Se₄ at 1.3 Å, Zn₂Al₂ at 2.7 Å", "on_the_relaxed_bare_face": "each element's outermost atom lies at a depth of 0.0 Å for Se, 0.7 Å for Al and 1.1 Å for Zn", "hse06_gap_eV": 3.23, "r2scan_rvv10_gap_without_spin_orbit_coupling_eV": 2.89, "spin_orbit_coupling_included": true, "bare_ionisation_energy_eV": 7.05, "bare_electron_affinity_eV": 3.82}, "film": {"formula": "YSi2", "space_group": "P6/mmm", "lattice_lengths_A": [4.067, 4.067, 3.975], "face": "(10-10)", "cells_in_the_ending": 1, "outer_planes_before_relaxing": "Si, Y at 1.2 Å, Si at 2.3 Å", "on_the_relaxed_bare_face": "each element's outermost atom lies at a depth of 0.0 Å for Si and 1.1 Å for Y", "note": "The lattice lengths are the unstrained crystal's, and the bare levels the strained film's.", "bare_work_function_eV": 4.49}, "fit": "4 cells of YSi₂(10-10) on 2 of ZnAl₂Se₄(001), with [1-210] along [110], in 61.4 Å² and 104 atoms; the film is strained by −1.4% and −3.6% in the plane and +3.7% along its normal", "values": {"electron_barrier_eV": 1.78, "hole_barrier_eV": 1.45, "work_of_separation_J_per_m2": 0.8, "shortest_distance_across_A": 2.46, "interface_dipole_eV": -1.1}, "standard_errors": {"electron_barrier_eV": 0.07, "hole_barrier_eV": 0.07, "interface_dipole_eV": 0.07}, "definitions": {"electron_barrier_eV": "The substrate's conduction edge less the Fermi level.", "hole_barrier_eV": "The Fermi level less the substrate's valence edge.", "work_of_separation_J_per_m2": "The energy to part the interface into two relaxed slabs, with the film still strained.", "shortest_distance_across_A": "The shortest distance between an atom of the substrate and one of the film.", "interface_dipole_eV": "How far joining raises the film's levels against the substrate's, from where a common vacuum level puts them.", "standard_errors": "Rough allowances for tied endings, a field in a slab, charge in r²SCAN's bands or a semimetal's gap on the k-mesh. They aren't statistical, and leave out the method's own error."}, "search": ["the learned potential PET-MAD, with D3's dispersion, relaxed 32 placings, and has a work of separation of 0.76 J/m² for this one", "ZnAl₂Se₄(001) is made neutral by a partly filled outer plane, and ends, before relaxing and in 2 cells of its face, in Al, Se₄ at 1.3 Å, Zn₂Al₂ at 2.7 Å", "YSi₂ ends, before relaxing and in one cell of its face, in Si, Y at 1.2 Å, Si at 2.3 Å"], "other_endings": [], "bonding": "shortest distance across 2.46 Å (Si–Al, the film's atom first); contacts within 1.17 times their covalent radii and 0.7 Å of both atoms' shortest: Si–Al 3.3 per nm² at 2.46 Å, Y–Se 6.5 per nm² at 3.08–3.51 Å", "structure": {"cell_A": [[5.543, 5.543, 0.0], [-5.543, 5.543, 0.0], [0.0, 0.0, 48.0]], "symbols": "Al Se Se Se Se Zn Al Zn Al Se Se Se Se Al Al Se Se Se Se Zn Al Zn Al Se Se Se Se Al Al Se Se Se Se Zn Al Zn Al Se Se Se Se Al Al Se Se Se Se Zn Al Zn Al Se Se Se Se Al Si Y Si Si Y Si Si Y Si Si Y Si Si Y Si Si Y Si Si Y Si Si Y Si Si Y Si Si Y Si Si Y Si Si Y Si Si Y Si Si Y Si Si Y Si Si Y Si", "substrate_atoms": 56, "positions_from_the_learned_potential_A": [[2.77, 5.55, 8.19], [-1.34, 9.72, 7.0], [-4.16, 6.86, 6.66], [-1.39, 4.23, 6.66], [1.33, 6.91, 7.0], [-2.78, 8.0, 8.16], [-5.26, 5.55, 8.19], [-2.77, 3.08, 8.16], [-0.29, 5.53, 8.19], [-4.07, 4.26, 9.84], [-1.29, 1.35, 9.61], [1.29, 4.2, 9.61], [-1.47, 6.83, 9.83], [-0.0, 2.77, 11.11], [-0.0, 8.31, 11.0], [-4.08, 6.91, 12.3], [4.08, 4.17, 12.3], [1.46, 6.91, 12.3], [-1.46, 4.17, 12.3], [-5.54, 5.54, 13.73], [2.77, 2.77, 13.73], [0.0, 5.54, 13.73], [-2.77, 2.77, 13.73], [-1.37, 7.0, 15.16], [1.37, 4.08, 15.16], [-1.37, 1.46, 15.16], [1.37, 9.63, 15.16], [2.77, 5.54, 16.44], [-2.77, 5.54, 16.44], [-1.31, 9.68, 17.72], [1.31, 1.4, 17.72], [-1.31, 4.14, 17.72], [1.31, 6.95, 17.72], [2.77, 2.77, 19.16], [-5.54, 5.54, 19.16], [-2.77, 2.77, 19.16], [0.0, 5.54, 19.16], [-4.14, 4.23, 20.59], [4.14, 6.85, 20.59], [1.4, 4.23, 20.59], [-1.4, 6.85, 20.59], [-0.0, 2.77, 21.87], [-0.0, 8.31, 21.88], [-4.08, 6.91, 23.15], [4.06, 4.2, 23.12], [1.48, 6.89, 23.12], [-1.46, 4.18, 23.15], [5.44, 5.65, 24.56], [2.71, 2.85, 24.58], [0.11, 5.43, 24.56], [2.83, 8.24, 24.58], [-1.29, 7.04, 25.87], [1.45, 4.14, 26.08], [4.08, 6.93, 26.08], [1.28, 9.59, 25.88], [-2.77, 5.55, 26.92], [-2.77, 8.31, 41.34], [0.0, 2.77, 40.22], [-0.0, 0.0, 39.05], [-4.15, 6.93, 37.77], [-1.38, 1.39, 36.55], [-4.15, 6.93, 35.44], [2.77, 2.78, 34.17], [0.0, 2.78, 33.05], [-0.01, 0.02, 31.84], [1.35, 1.42, 30.56], [4.11, 6.9, 29.02], [1.34, 1.43, 28.28], [0.0, 11.08, 41.34], [2.77, 5.54, 40.22], [2.77, 2.78, 39.05], [-1.38, 9.7, 37.77], [1.39, 4.16, 36.55], [-1.38, 9.7, 35.44], [0.0, 0.0, 34.17], [2.77, 5.55, 33.08], [2.76, 2.79, 31.83], [4.1, 4.23, 30.58], [1.43, 4.19, 29.04], [-1.32, 9.63, 28.3], [0.0, 5.54, 41.34], [-2.77, 5.54, 40.22], [-2.77, 2.78, 39.05], [-1.38, 4.16, 37.77], [-4.15, 4.16, 36.55], [-1.38, 4.16, 35.44], [0.0, 5.55, 34.17], [-2.77, 5.55, 33.05], [-2.75, 2.76, 31.83], [-1.36, 4.14, 30.56], [1.36, 9.67, 29.44], [-1.34, 4.12, 28.27], [2.77, 8.31, 41.34], [0.0, 8.31, 40.22], [-0.0, 5.55, 39.05], [1.39, 6.93, 37.77], [-1.38, 6.93, 36.55], [1.39, 6.93, 35.44], [-2.77, 2.78, 34.17], [0.0, 8.32, 33.04], [0.02, 5.53, 31.84], [1.44, 6.88, 30.58], [-1.36, 6.97, 29.44], [1.31, 7.0, 28.3]], "relaxed_positions_A": [[2.77, 5.55, 8.19], [-1.34, 9.72, 7.0], [-4.16, 6.86, 6.66], [-1.39, 4.23, 6.66], [1.33, 6.91, 7.0], [-2.78, 8.0, 8.16], [-5.26, 5.55, 8.19], [-2.77, 3.08, 8.16], [-0.29, 5.53, 8.19], [-4.07, 4.26, 9.84], [-1.29, 1.35, 9.61], [1.29, 4.2, 9.61], [-1.47, 6.83, 9.83], [-0.0, 2.77, 11.11], [-0.0, 8.31, 11.0], [-4.08, 6.91, 12.3], [4.08, 4.17, 12.3], [1.46, 6.91, 12.3], [-1.46, 4.17, 12.3], [-5.54, 5.54, 13.73], [2.77, 2.77, 13.73], [0.0, 5.54, 13.73], [-2.77, 2.77, 13.73], [-1.37, 7.0, 15.16], [1.37, 4.08, 15.16], [-1.37, 1.46, 15.16], [1.37, 9.63, 15.16], [2.77, 5.54, 16.44], [-2.77, 5.54, 16.44], [-1.31, 9.68, 17.72], [1.31, 1.4, 17.72], [-1.31, 4.14, 17.72], [1.31, 6.95, 17.72], [2.77, 2.77, 19.16], [-5.54, 5.54, 19.16], [-2.77, 2.77, 19.16], [0.0, 5.54, 19.16], [-4.14, 4.23, 20.59], [4.14, 6.85, 20.59], [1.4, 4.23, 20.59], [-1.4, 6.85, 20.59], [0.0, 2.77, 21.88], [0.0, 8.31, 21.89], [-4.07, 6.92, 23.15], [4.05, 4.2, 23.12], [1.49, 6.88, 23.12], [-1.47, 4.17, 23.15], [5.43, 5.66, 24.57], [2.71, 2.86, 24.6], [0.11, 5.43, 24.57], [2.84, 8.23, 24.6], [-1.27, 7.05, 25.89], [1.45, 4.15, 26.11], [4.09, 6.93, 26.11], [1.27, 9.58, 25.88], [-2.77, 5.54, 26.88], [-2.78, 8.31, 41.43], [-0.0, 2.77, 40.31], [-0.0, 0.0, 39.14], [-4.16, 6.93, 37.86], [-1.39, 1.38, 36.64], [-4.16, 6.93, 35.53], [2.77, 2.77, 34.26], [0.0, 2.77, 33.08], [0.01, 0.03, 31.88], [1.38, 1.39, 30.53], [4.15, 6.93, 29.18], [1.33, 1.44, 28.24], [-0.0, 11.08, 41.43], [2.77, 5.54, 40.31], [2.77, 2.77, 39.14], [-1.39, 9.7, 37.86], [1.38, 4.16, 36.64], [-1.39, 9.7, 35.53], [-0.0, 0.0, 34.26], [2.77, 5.54, 33.06], [2.74, 2.76, 31.87], [4.12, 4.19, 30.61], [1.39, 4.16, 29.18], [-1.35, 9.67, 28.34], [-0.0, 5.54, 41.43], [-2.77, 5.54, 40.31], [-2.78, 2.77, 39.14], [-1.39, 4.15, 37.86], [-4.16, 4.16, 36.64], [-1.39, 4.16, 35.53], [-0.0, 5.54, 34.26], [-2.77, 5.54, 33.13], [-2.74, 2.79, 31.87], [-1.39, 4.16, 30.53], [1.37, 9.69, 29.39], [-1.33, 4.1, 28.24], [2.77, 8.31, 41.43], [-0.0, 8.31, 40.31], [-0.0, 5.54, 39.14], [1.38, 6.93, 37.86], [-1.39, 6.93, 36.64], [1.39, 6.93, 35.53], [-2.77, 2.77, 34.26], [-0.0, 8.32, 33.15], [-0.01, 5.52, 31.88], [1.42, 6.9, 30.61], [-1.38, 6.95, 29.39], [1.35, 6.96, 28.34]], "largest_force_eV_per_A": 0.041}, "notes_on_the_results": {"warnings": ["The slab of ZnAl₂Se₄ carries a field, by which its levels are put 0.47 eV higher at the interface than in its middle. The values are less sure for that.", "Alone, the slab of ZnAl₂Se₄ has states deep in its gap, as a face that isn't fully reconstructed does. Its bare levels, the dipole and the work may therefore be far from a real surface's, and so may the line-up where the crystals hardly bond.", "Alone, the slab of ZnAl₂Se₄ has rearranged, moving an atom of Al by 3.3 Å. Its bare levels are that slab's, and the work is measured against it."]}, "run_times": ["structure search with the learned potential PET-MAD and D3 (104 atoms): 285 s on 16 vCPUs (AMD EPYC).", "r²SCAN+rVV10 potentials and edges of a bulk crystal in our DFT code (7 atoms): 7 s on 16 vCPUs (AMD EPYC).", "HSE06 band edges of a bulk crystal in our DFT code (7 atoms): 12 s on 16 vCPUs (AMD EPYC).", "r²SCAN+rVV10 relaxation of a slab in our DFT code, 3 runs (48 to 104 atoms): 39 to 192 s each on 16 vCPUs (AMD EPYC, Intel Xeon).", "r²SCAN+rVV10 single point of a slab in our DFT code, 3 runs (48 to 104 atoms): 11 to 132 s each on 16 vCPUs (AMD EPYC)."]}